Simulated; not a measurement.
{"formula": "Ra2La4CuPtO10", "space_group": "Cmmm", "property": "effective masses", "method": {"name": "r²SCAN without spin–orbit coupling or phonons, as the bare bands' conductivity masses, averaged over each edge's carriers at 300 K", "program": "The DFT code and BoltzTraP2 26.3.1"}, "notes": ["A carrier's mass is the harmonic mean over directions.", "The distance to the next band is the least at one k-point, among the states within 0.1 eV of the edge.", "A density-of-states mass is that of one band with both spins which would hold as many carriers.", "Spin–orbit coupling on its heavy atoms can change the masses markedly.", "The moments are held in their order, which a real crystal may have lost at 300 K. Another order, even of nearly the same energy, can halve or double a heavy mass.", "Values are capped at 50 mₑ. A heavier mass is only rough, and the interpolation's noise can make it far too light.", "Coordinates of k are in the reciprocal axes of the conventional cell.", "The remaining notes are on the crystal's structure and ground state.", "Nearly all the compounds of Ra from which the hull is built are copies of like elements' compounds, so a missing competing phase is likelier than usual.", "With spin–orbit coupling a gap in r²SCAN is usually too narrow, so it needn't be nearer the real one than the gap without.", "r²SCAN can choose the wrong magnetic order, or give one to a crystal that really has none."], "caution": "Some of these results are doubtful; see the notes after them.", "values": {"electron_mass_mₑ": 31, "electron_masses_by_direction_mₑ": {"along b": 13, "along c": "over 50", "along a": "over 50"}, "electron_density_of_states_mass_mₑ": 16, "effective_density_of_conduction_states_at_300_K_per_cm3": 1.6e+21, "conduction_bottom_at": "zone-boundary point k = (0.5, 0.5, 0.5)", "distance_to_the_next_conduction_band_of_its_spin_eV": 1.27, "distance_to_the_conduction_bottom_of_the_other_spin_eV": 1.22, "hole_mass_mₑ": 3.5, "hole_masses_by_direction_mₑ": {"along c": 2.0, "along b": 3.7, "along a": 12}, "hole_density_of_states_mass_mₑ": 5.9, "effective_density_of_valence_states_at_300_K_per_cm3": 3.6e+20, "valence_top_at": "near k = (0.03, 0.56, 0.32)", "distance_to_the_next_valence_band_of_its_spin_eV": 0.01, "distance_to_the_valence_top_of_the_other_spin_eV": 0.06}, "structure": {"cell": {"a": 9.745, "b": 9.825, "c": 5.942}, "sites": [["Ra", "4e", 0.25, 0.25, 0], ["La", "4h", 0.1731, 0, 0.5], ["La", "4j", 0, 0.3223, 0.5], ["Cu", "2a", 0, 0, 0], ["Pt", "2b", 0.5, 0, 0], ["O", "4f", 0.25, 0.25, 0.5], ["O", "8n", 0, 0.1356, 0.2412], ["O", "8o", 0.3585, 0, 0.2471]], "relaxed_in": "r²SCAN", "starting_structure": "a guess, made by putting other elements into another crystal's structure, with its cell estimated from like compounds, by learned potentials and a fit to DFT's volumes"}, "ground_state": {"method": "r²SCAN", "program": "dft", "energy_above_hull_meV_per_atom": 0, "magnetic_order": "ferromagnetic", "kind_of_order_is_decided_in_this_method": false}, "notes_on_the_results": {"notes": ["Electrons, whose edge lies at the zone-boundary point k = (0.5, 0.5, 0.5): 13.3 mₑ along b, 58 along c and 340 along a, with a harmonic mean of 31.5. Their density-of-states mass, that of one band with both spins which would hold as many carriers as all their valleys do, is 15.9 mₑ. At the edge's own wavevector, the next band of its spin lies 1.70 eV higher. Among the states within 0.1 eV of the edge, that vertical distance falls to about 1.27 eV. The other spin's edge lies about 1.22 eV higher.", "HSE06 puts the valence top at zone-boundary point k = (0, 1, 0.5), so the holes' masses may differ from these.", "The gap of these bands, 1.49 eV, is well under HSE06's, 3.27, but HSE06 can overstate the gaps of such compounds, so either may be the nearer.", "The remaining notes are on the crystal's structure and ground state.", "The magnetic order is undecided, since the lowest states are too close to rank with confidence.", "Without a U, the gap in r²SCAN of a compound with moments on an open d shell can be several times too narrow."], "on_the_method": {"known_error": "We have no test on magnets or on bands as narrow as its electrons' and holes', whose masses depend strongly on the functional, and whose real carriers often hop as small polarons."}}, "run_times": {"this_property": ["r²SCAN single point with band energies, 7 runs (18 atoms, 128 k-points, spin-polarised): from 18 s (bands at 39 k-points) to 3.6 min (bands at 320 k-points) on 16 vCPUs, summing to 11 min.", "BoltzTraP2, band interpolation and Boltzmann transport (18 atoms, 8 bands, 652 irreducible k-points): 18 s on 4 vCPUs (AMD EPYC).", "Together these used 2.9 vCPU-hours."]}}